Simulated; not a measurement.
{"formula": "LaPdGeSi", "space_group": "Cmcm", "property": "orbital make-up of the electronic states", "method": {"name": "r²SCAN, with Löwdin's projections of the states", "program": "our DFT code", "known_error": "In our tests on 61 crystals, our DFT code and VASP agreed within 0.05 eV on a centre and 1 point on a share nine times in ten, but another choice of orbitals often changes a share by 10 to 60% of itself, and typically moves a centre by 0.1 eV, or by 0.3 for an early metal's d and 0.7 for a metal's p."}, "notes": ["Our DFT code projects the states on free atoms' orbitals, made orthogonal by Löwdin's method, and our own script averages over energy, so counts and shares are approximate.", "A shell's centre is the mean energy of the middle 80% of its filled states, over all its element's atoms, and its marks are the means around their 10% and 90% points. Its count includes its share of the bonds, so a formally empty shell has one too.", "Energies are from the Fermi level, and states are counted down to −12 eV, or −17 for La 5d, Ge 4s, Ge 4p and Si 3p. A shell may have gaps between its marks, so its centre is a mean and needn't be a level. Weight in a distant band can pull a mark far out, and the centre too.", "Densities of states are of both spins, and are converged to about 5%, except beside narrow peaks and in dips. Those at the Fermi level are averaged over about 0.1 eV, so beside a steep edge they take in its tail.", "The rest of the states lies in shells that aren't named, such as most elements' outer s, or in no orbital, as between the atoms. Most metals' empty p shells aren't projected on, so their neighbours' counts and shares take in part of that weight.", "The d shell of La is wide enough to take in part of the neighbours' states, so its weight in the filled states and at the Fermi level can be too high.", "The f shell of La is empty in the free atom, so its count is mixed in from other states, and its weight in the filled states and at the Fermi level depends much on the projection."], "structure": {"cell": {"a": 4.342, "b": 17.382, "c": 4.314}, "sites": [["La", "4c", 0, 0.1079, 0.25], ["Pd", "4c", 0, 0.3157, 0.25], ["Ge", "4c", 0, 0.4609, 0.25], ["Si", "4c", 0, 0.7497, 0.25]], "relaxed_in": "r²SCAN", "starting_structure": "a guess, made by putting other elements into another crystal's structure, and relaxing or resizing it with learned potentials"}, "values": {"filled_shells": {"La 5d": {"electrons_per_atom": 2.2, "centre_eV": -2.52, "lower_mark_eV": -8.1, "upper_mark_eV": -0.4}, "La 4f": {"electrons_per_atom": 0.2, "centre_eV": -1.77, "lower_mark_eV": -5.8, "upper_mark_eV": -0.2}, "Pd 4d": {"electrons_per_atom": 9.2, "centre_eV": -4.24, "lower_mark_eV": -5.9, "upper_mark_eV": -2.4}, "Ge 4s": {"electrons_per_atom": 1.4, "centre_eV": -8.64, "lower_mark_eV": -10.6, "upper_mark_eV": -3.9}, "Ge 4p": {"electrons_per_atom": 2.8, "centre_eV": -2.77, "lower_mark_eV": -6.6, "upper_mark_eV": -0.8}, "Si 3p": {"electrons_per_atom": 2.7, "centre_eV": -3.43, "lower_mark_eV": -6.7, "upper_mark_eV": -0.7}}, "states_at_the_fermi_level_per_eV_per_atom": 0.37, "mean_states_per_eV_per_atom_in_ranges_from_the_fermi_level": {"−1.5 to 0 eV": 0.51, "−0.3 to 0 eV": 0.39, "0 to 0.3 eV": 0.34, "0 to 1.5 eV": 0.35}, "shares_at_the_fermi_level_percent": {"La 5d": 35, "Ge 4p": 19, "Si 3p": 18, "Pd 4d": 12, "La 4f": 6, "Ge 4s": 3, "the rest": 8}, "states_at_the_fermi_level_per_eV_per_atom_of_its_element": {"La 5d": 0.51, "La 4f": 0.083, "Pd 4d": 0.18, "Ge 4s": 0.047, "Ge 4p": 0.28, "Si 3p": 0.27}}, "ground_state": {"method": "r²SCAN", "program": "our DFT code", "energy_above_hull_meV_per_atom": 0, "magnetic_order": "none"}, "notes_on_the_results": {"notes": ["Within 1.5 eV of the Fermi level the density of states, per eV and atom and averaged over about 0.1 eV, is highest (0.66) at −1.35 eV. Within 1.5 eV of the Fermi level it is lowest (0.25) at +0.85 eV.", "The remaining notes are on the crystal's structure and ground state.", "The crystal's relaxation began in space group P2_1/m with 8 atoms in the primitive cell, and ended within 0.03 Å of the higher symmetry of space group Cmcm."]}, "run_times": {"this_property": ["Our DFT code, r²SCAN single point with density of states (8 atoms, 288 k-points, 1,920-point k-mesh for the density of states): 31 s on 16 vCPUs (AMD EPYC)."]}}